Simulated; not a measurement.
{"material": "R-3m Ca₂Pt₃O₈(0001) on R-3m NiBr₂(0001)", "family": "junctions of semiconductors and insulators", "design": {"substrate": "NiBr2", "film": "Ca2Pt3O8", "fit": 1}, "method": "One abrupt interface between two stoichiometric slabs in vacuum, at 0 K, with the film strained to the substrate. Indices are on the axes of each space group's standard setting. Each crystal was relaxed beforehand in r²SCAN+rVV10 in VASP. The learned potential PET-MAD ranked its faces and endings, and with D3 chose the arrangement, and but for magnetic metals and some other magnets set the film's thinning and inner displacements and each slab's far face, which DFT holds as they are. r²SCAN+rVV10 in our DFT code (PAW, 480 eV, dipole correction) relaxed up to 6 Å on each side of the interface, and the same atoms of each slab alone, for up to three pairs of endings. The values are those of the pair with the highest work of separation less the cost of its two cuts, which is the potential's less what the bare slabs gain in DFT. Band edges are those of the unstrained bulk crystals in HSE06, plus any spin–orbit shift from r²SCAN in VASP, lined up by the atoms' potentials in each slab's middle, and followed to the interface along any field there.", "check_against_measurements": {"summary": "The valence offsets were compared with published measurements on 103 pairs, whatever face was measured, and the conduction offsets on 40, many of them derived from measured gaps. They were 0.91 and 0.93 eV off (root mean square). Half of the valence offsets were within 0.38 eV, but 19 missed by over 1 eV, and the worst by 3.9 eV. Sorted afterwards, those with a face that is said to be made neutral by a partly filled plane, or with a warning of a field, did no better than predicting no change, and those with a gap of over 6 eV were about 1.2 eV off. The work and the dipole are unchecked. About a fifth of the library was added after this comparison: most of its magnets, ordered alloys and semimetals, every crystal of over 24 atoms, and those with Pr, Nd or a noble gas.", "properties": {"valence offset": {"bar": "missed, with a mean error in a change of 0.92 eV, against a bar of 0.35 and 1.76 for predicting no change", "least_change_taken_as_resolved": "0.95 eV"}, "conduction offset": {"bar": "missed, with a mean error in a change of 0.70 eV, against a bar of 0.35 and 1.42 for predicting no change", "least_change_taken_as_resolved": "0.95 eV"}}}, "known_limit": "Our DFT code often warns that a k-mesh, which is shifted off Γ, lacks the crystal's symmetry. For 107 bulk crystals with that warning, the HSE06 gaps were within 0.1 eV of VASP's. Its effect on the slabs is untested.", "warnings": ["HSE06 can miss a magnet's gap by over 1 eV. It makes those of iron(III)'s and chromium(III)'s oxides too wide, and those of manganese(II)'s compounds too narrow.", "Nothing tests how far the two crystals would react in time, or whether this interface could be grown. Other faces, endings or oxygen contents can give very different values."], "caution": "Some of these results are doubtful; see the notes after them.", "substrate": {"formula": "NiBr2", "space_group": "R-3m", "lattice_lengths_A": [3.643, 3.643, 18.213], "face": "(0001)", "cells_in_the_ending": 1, "outer_planes_before_relaxing": "Br, Ni at 1.4 Å, Br at 2.8 Å", "on_the_relaxed_bare_face": "each element's outermost atom lies at a depth of 0.0 Å for Br and 1.4 Å for Ni", "hse06_gap_eV": 3.28, "r2scan_rvv10_gap_without_spin_orbit_coupling_eV": 1.82, "spin_orbit_coupling_included": true, "bare_ionisation_energy_eV": 7.15, "bare_electron_affinity_eV": 3.87}, "film": {"formula": "Ca2Pt3O8", "space_group": "R-3m", "lattice_lengths_A": [6.228, 6.228, 15.309], "face": "(0001)", "cells_in_the_ending": 1, "outer_planes_before_relaxing": "Ca, O₄ at 1.2 Å, Pt₃ at 2.2 Å", "on_the_relaxed_bare_face": "each element's outermost atom lies at a depth of 0.0 Å for Ca, 0.6 Å for O and 1.6 Å for Pt", "note": "The lattice lengths are the unstrained crystal's, and the bare levels the strained film's.", "hse06_gap_eV": 2.96, "r2scan_rvv10_gap_without_spin_orbit_coupling_eV": 1.42, "spin_orbit_coupling_included": true, "bare_ionisation_energy_eV": 4.58, "bare_electron_affinity_eV": 1.62}, "fit": "1 cell of Ca₂Pt₃O₈(0001) on 3 of NiBr₂(0001), with [11-20] along [1-100], in 34.5 Å² and 92 atoms; the film is strained by +1.3% and +1.3% in the plane and −1.5% along its normal", "values": {"valence_offset_eV": 1.23, "conduction_offset_eV": 0.91, "work_of_separation_J_per_m2": 0.42, "shortest_distance_across_A": 3.18, "interface_dipole_eV": -1.34, "alignment": "staggered (type II), with the lower conduction edge in NiBr₂ and the higher valence edge in Ca₂Pt₃O₈"}, "standard_errors": {}, "definitions": {"valence_offset_eV": "The film's valence edge less the substrate's.", "conduction_offset_eV": "The film's conduction edge less the substrate's.", "work_of_separation_J_per_m2": "The energy to part the interface into two relaxed slabs, with the film still strained.", "shortest_distance_across_A": "The shortest distance between an atom of the substrate and one of the film.", "interface_dipole_eV": "How far joining raises the film's levels against the substrate's, from where a common vacuum level puts them."}, "search": ["the learned potential PET-MAD, with D3's dispersion, relaxed 32 placings, and has a work of separation of 0.41 J/m² for this one", "NiBr₂ ends, before relaxing and in one cell of its face, in Br, Ni at 1.4 Å, Br at 2.8 Å", "Ca₂Pt₃O₈ ends, before relaxing and in one cell of its face, in Ca, O₄ at 1.2 Å, Pt₃ at 2.2 Å", "the potential has no spin, and was given Mg in place of Ni", "in the search, magnetic NiBr₂ kept its bulk's structure throughout"], "other_endings": [], "bonding": "shortest distance across 3.18 Å (Ca–Br, the film's atom first); contacts within 1.17 times their covalent radii and 0.7 Å of both atoms' shortest: Ca–Br 8.7 per nm² at 3.18–3.24 Å", "magnetism": ["bulk NiBr₂ is antiferromagnetic, with 1.5 µB on Ni, which came lowest from 4 collinear starts in VASP's r²SCAN before it was relaxed, by 5 meV for each magnetic atom; longer and non-collinear orders weren't tried, and the real crystal's may differ", "in our DFT code's spheres, which differ from VASP's, its magnetic atoms nearest the interface have 1.5 µB on Ni, against 1.5 µB on Ni at the bare face; inside the slab they have 1.5 µB on Ni", "NiBr₂'s cells are counted as magnetic ones, and its slab's moments needn't cancel", "NiBr₂'s spin–orbit shifts are for one arbitrary direction of its spins", "with spins started as in the bulk, the joined cell has 5.9 µB, and its parts 6.0"], "moments_of_the_structures_atoms_bohr_magnetons": [0.17, 1.53, 0.17, -0.17, -1.53, -0.17, 0.16, 1.5, 0.15, 0.17, 1.53, 0.17, -0.17, -1.53, -0.17, 0.16, 1.5, 0.15, 0.17, 1.53, 0.17, -0.17, -1.53, -0.17, 0.17, 1.5, 0.15, -0.0, -0.0, -0.0, -0.0, 0.0, 0.0, -0.0, 0.0, -0.0, 0.0, -0.0, 0.0, -0.0, 0.0, 0.0, -0.0, -0.0, 0.0, -0.0, -0.0, 0.0, 0.0, -0.0, 0.0, -0.0, 0.0, -0.0, 0.0, 0.0, -0.0, 0.0, 0.0, 0.0, 0.0, -0.0, 0.0, 0.0, 0.0, 0.0, 0.0, 0.0, 0.0, 0.0, -0.0, 0.0, 0.0, 0.0, 0.0, 0.0, 0.0, 0.0, 0.0, 0.0, 0.0, 0.0, 0.0, -0.0, 0.01, 0.02, 0.02, 0.0, 0.02, 0.02, 0.02, 0.0], "structure": {"cell_A": [[0.0, 6.31, 0.0], [-5.464, -3.155, 0.0], [0.0, 0.0, 56.0]], "symbols": "Br Ni Br Br Ni Br Br Ni Br Br Ni Br Br Ni Br Br Ni Br Br Ni Br Br Ni Br Br Ni Br Ca O O O O Pt Pt Pt O O O O Ca Ca O O O O Pt Pt Pt O O O O Ca Ca O O O O Pt Pt Pt O O O O Ca Ca O O O O Pt Pt Pt O O O O Ca Ca O O O O Pt Pt Pt O O O O Ca", "substrate_atoms": 27, "positions_from_the_learned_potential_A": [[-3.64, 0.0, 7.55], [-1.82, 1.05, 8.97], [-3.64, 2.1, 10.38], [-1.82, 1.05, 13.62], [-3.64, 2.1, 15.04], [-3.64, 0.0, 16.46], [-3.64, 2.1, 19.69], [-3.64, 0.0, 21.11], [-1.82, 1.05, 22.53], [-5.46, 3.15, 7.55], [-3.64, 4.21, 8.97], [-5.46, -1.05, 10.38], [-3.64, 4.21, 13.62], [-5.46, -1.05, 15.04], [-5.46, 3.15, 16.46], [-5.46, -1.05, 19.69], [0.0, 0.0, 21.11], [-3.64, -2.1, 22.53], [-1.82, 3.15, 7.55], [-5.46, 1.05, 8.97], [-1.82, 5.26, 10.38], [-5.46, 1.05, 13.62], [-1.82, 5.26, 15.04], [-1.82, 3.15, 16.46], [-1.82, 5.26, 19.69], [-1.82, 3.15, 21.11], [-0.0, 4.21, 22.53], [-3.59, 2.16, 48.45], [-1.52, 2.16, 47.95], [-4.62, -2.36, 47.96], [-4.62, 0.37, 47.95], [-1.76, -0.99, 47.87], [-0.85, 3.73, 46.9], [-0.85, 0.59, 46.9], [-3.59, -0.99, 46.9], [-5.4, -0.99, 45.93], [-0.12, 5.32, 45.85], [-2.58, 0.43, 45.85], [-2.59, 3.89, 45.85], [-3.58, 2.16, 44.67], [-1.76, -1.0, 44.07], [-5.21, 2.15, 42.94], [-2.77, 0.75, 42.94], [-2.77, 3.56, 42.94], [-5.4, -1.0, 42.81], [-4.49, -2.58, 41.87], [-4.49, 0.58, 41.87], [-1.76, 2.16, 41.87], [-3.58, 2.16, 40.93], [-3.78, -0.99, 40.8], [-0.75, 3.56, 40.8], [-0.75, 0.75, 40.8], [-1.76, -1.0, 39.7], [-5.4, -1.0, 39.02], [-3.38, -1.0, 37.92], [-0.95, 3.91, 37.92], [-0.95, 0.41, 37.92], [-3.58, 2.16, 37.79], [-2.67, 0.58, 36.85], [-2.67, 3.73, 36.85], [-5.4, 2.16, 36.85], [-1.76, -1.0, 35.9], [-1.96, 2.16, 35.77], [-4.39, 3.56, 35.77], [-4.39, 0.75, 35.77], [-5.4, -1.0, 34.67], [-3.58, 2.16, 33.99], [-1.56, 2.15, 32.89], [-4.59, -2.4, 32.89], [-4.6, 0.41, 32.89], [-1.76, -1.0, 32.76], [-0.85, 3.73, 31.82], [-0.85, 0.58, 31.82], [-3.58, -1.0, 31.82], [-5.4, -1.0, 30.88], [-0.14, 5.31, 30.75], [-2.57, 0.4, 30.75], [-2.57, 3.9, 30.75], [-3.58, 2.16, 29.63], [-1.76, -1.0, 28.99], [-5.22, 2.16, 27.86], [-2.78, 0.74, 27.85], [-2.77, 3.57, 27.85], [-5.41, -1.0, 27.77], [-4.5, -2.57, 26.8], [-4.51, 0.57, 26.8], [-1.76, 2.15, 26.8], [-3.59, 2.16, 25.83], [-3.8, -0.99, 25.77], [-0.77, 3.56, 25.78], [-0.76, 0.75, 25.78], [-1.78, -1.0, 25.05]], "relaxed_positions_A": [[-3.64, 0.0, 7.55], [-1.82, 1.05, 8.97], [-3.64, 2.1, 10.38], [-1.82, 1.05, 13.62], [-3.64, 2.1, 15.04], [-3.64, 0.0, 16.46], [-3.64, 2.1, 19.7], [-3.62, -0.01, 21.1], [-1.83, 1.05, 22.55], [-5.46, 3.15, 7.55], [-3.64, 4.21, 8.97], [-5.46, -1.05, 10.38], [-3.64, 4.21, 13.62], [-5.46, -1.05, 15.04], [-5.46, 3.15, 16.46], [-5.46, -1.05, 19.71], [-0.01, -0.01, 21.1], [-3.63, -2.1, 22.55], [-1.82, 3.15, 7.55], [-5.46, 1.05, 8.97], [-1.82, 5.26, 10.38], [-5.46, 1.05, 13.62], [-1.82, 5.26, 15.04], [-1.82, 3.15, 16.46], [-1.82, 5.26, 19.68], [-1.83, 3.18, 21.1], [-0.0, 4.22, 22.55], [-3.59, 2.16, 48.45], [-1.53, 2.16, 47.94], [-4.62, -2.36, 47.95], [-4.62, 0.37, 47.95], [-1.77, -1.0, 47.87], [-0.85, 3.73, 46.9], [-0.85, 0.59, 46.9], [-3.6, -0.99, 46.9], [-5.41, -0.99, 45.92], [-0.12, 5.31, 45.85], [-2.59, 0.43, 45.84], [-2.59, 3.89, 45.85], [-3.59, 2.16, 44.67], [-1.77, -1.0, 44.06], [-5.21, 2.15, 42.93], [-2.77, 0.75, 42.94], [-2.78, 3.56, 42.94], [-5.41, -1.0, 42.81], [-4.5, -2.58, 41.86], [-4.5, 0.58, 41.86], [-1.77, 2.16, 41.86], [-3.59, 2.16, 40.92], [-3.79, -1.0, 40.79], [-0.76, 3.56, 40.79], [-0.75, 0.75, 40.79], [-1.77, -1.0, 39.69], [-5.41, -1.0, 39.01], [-3.39, -1.0, 37.91], [-0.95, 3.91, 37.91], [-0.96, 0.41, 37.91], [-3.59, 2.16, 37.78], [-2.68, 0.58, 36.84], [-2.68, 3.73, 36.84], [-5.41, 2.16, 36.84], [-1.77, -1.0, 35.89], [-1.97, 2.16, 35.77], [-4.4, 3.56, 35.77], [-4.4, 0.75, 35.77], [-5.41, -1.0, 34.67], [-3.59, 2.16, 33.99], [-1.57, 2.15, 32.88], [-4.6, -2.4, 32.89], [-4.6, 0.41, 32.89], [-1.77, -1.0, 32.76], [-0.86, 3.73, 31.81], [-0.86, 0.58, 31.81], [-3.59, -1.0, 31.81], [-5.41, -1.0, 30.87], [-0.14, 5.31, 30.74], [-2.58, 0.4, 30.74], [-2.58, 3.9, 30.74], [-3.59, 2.15, 29.63], [-1.77, -1.0, 28.97], [-5.22, 2.16, 27.86], [-2.78, 0.74, 27.85], [-2.77, 3.57, 27.85], [-5.41, -1.0, 27.75], [-4.51, -2.57, 26.8], [-4.51, 0.57, 26.8], [-1.76, 2.15, 26.8], [-3.59, 2.15, 25.86], [-3.78, -1.0, 25.79], [-0.77, 3.57, 25.79], [-0.76, 0.73, 25.79], [-1.78, -1.0, 24.97]], "largest_force_eV_per_A": 0.049}, "notes_on_the_results": {"warnings": ["The slab of Ca₂Pt₃O₈ carries a field, by which its levels are put 0.25 eV higher at the interface than in its middle. The values are less sure for that.", "The joined cell has next to no gap in r²SCAN, so the offsets depend on how the states there are filled."]}, "run_times": ["structure search with the learned potential PET-MAD and D3 (92 atoms): 217 s on 16 vCPUs (AMD EPYC).", "r²SCAN+rVV10 potentials and edges of a bulk crystal in our DFT code, 2 runs (6 to 13 atoms): 8 to 11 s each on 16 vCPUs (Intel Xeon).", "HSE06 band edges of a bulk crystal in our DFT code, 2 runs (6 to 13 atoms): 10 to 20 s each on 16 vCPUs (AMD EPYC, Intel Xeon).", "r²SCAN+rVV10 relaxation of a slab in our DFT code, 3 runs (27 to 92 atoms): 26 to 1,087 s each on 16 vCPUs (AMD EPYC, Intel Xeon).", "r²SCAN+rVV10 single point of a slab in our DFT code, 3 runs (27 to 92 atoms): 12 to 480 s each on 16 vCPUs (AMD EPYC)."]}